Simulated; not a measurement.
{"formula": "RaCmF5", "space_group": "C2/c", "property": "altermagnetism and spin splitting", "method": {"name": "r²SCAN", "program": "dft", "known_error": "Its classing of a given order agreed with a second analysis for all 137 antiferromagnets in our tests, so it is as sure as the calculated order and structure."}, "notes": ["The values leave out spin–orbit coupling.", "The remaining notes are on the crystal's structure and ground state.", "Nearly all the compounds of Cm and Ra from which the hull is built are copies of like elements' compounds, so a missing competing phase is likelier than usual.", "The gap of a halide in r²SCAN is typically 25 to 35% too narrow, by our tests.", "With spin–orbit coupling a gap in r²SCAN is usually too narrow, so it needn't be nearer the real one than the gap without.", "r²SCAN can choose the wrong magnetic order, or give one to a crystal that really has none."], "caution": "The crystal's structure or ground state is in some doubt; see the notes after the results.", "structure": {"cell": {"a": 4.557, "b": 16.77, "c": 6.111, "beta": 92.47}, "sites": [["Ra", "4e", 0, 0.1734, 0.25], ["Cm", "4e", 0, 0.4257, 0.25], ["F", "4e", 0, 0.8802, 0.25], ["F", "8f", 0.0108, 0.315, 0.0098], ["F", "8f", 0.2276, 0.4644, 0.5932]], "relaxed_in": "r²SCAN", "starting_structure": "a guess, made by putting other elements into another crystal's structure, with its cell estimated from like compounds, by learned potentials and a fit to DFT's volumes"}, "values": {"is_altermagnet": false, "largest_spin_moment_within_a_sphere_μB": 6.45}, "ground_state": {"method": "r²SCAN", "program": "dft", "energy_above_hull_meV_per_atom": 16, "magnetic_order": "antiferromagnetic"}, "notes_on_the_results": {"notes": ["In the calculated order, spins are opposed in all of the Cm–Cm pairs at 3.94 Å and in all at 4.56 Å. The real crystal's pattern can be another.", "It isn't an altermagnet, since a translation takes one spin's atoms to the other's, which makes the two spins' bands the same at every k-point. None of the orders that were searched is one.", "The remaining notes are on the crystal's structure and ground state.", "The ground state's band edges weren't searched for again with spin–orbit coupling, so its gap with that may be too wide."]}}